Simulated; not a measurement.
{"material": "amorphous Si₇₁Ta₂₉ oxide", "family": "silicate, aluminate and oxynitride glasses", "design": {"Al": 0, "Mg": 0, "Sr": 0, "La": 0, "Y": 0, "Sc": 0, "Ta": 29, "Ti": 0, "nitrogen": 0}, "nominal_atomic_percent": {"Si": 22.58, "Ta": 9.22, "O": 68.2}, "method": "One small cell of this glass, which a learned potential quenched from the melt. r²SCAN in the DFT code relaxed the atoms without spin, in a cell whose volume the potential had set, and HSE06 was run on the result. A gap lies between a cell's highest filled and lowest empty levels at Γ, so tail and defect states count. The formation energy is from the elements' crystals and O₂ and N₂ molecules, with no correction. The quench is many orders of magnitude faster than any real melt's, and the glass has no hydrogen or pores, so a deposited film may be denser or lighter. This composition may crystallise or unmix when it is really melted.", "check_against_measurements": "None of these values has been checked against measurements.", "atoms_in_the_cell": {"O": 56, "Si": 18, "Ta": 8}, "shows_crystalline_order": false, "formation_energy_ev_per_atom": -2.933, "r2scan_gap_ev": 4.166, "hse06_gap_ev": 5.312, "relaxation": {"converged": true, "steps": 8, "energy_change_ev": -0.251, "largest_force_left_ev_per_angstrom": 0.034}, "structure_from_the_learned_potential": {"cubic_cell_side_angstrom": 10.919, "positions_angstrom": {"O": [[4.748, 0.517, 6.272], [6.65, 7.992, 8.671], [2.944, 1.027, 8.286], [5.529, 10.38, 1.837], [2.299, 10.884, 1.799], [3.4, 3.359, 3.113], [10.199, 2.712, 10.477], [3.096, 7.453, 7.427], [8.4, 1.567, 8.985], [4.096, 5.049, 8.12], [9.765, 5.72, 8.429], [4.262, 9.712, 8.21], [9.189, 8.28, 8.09], [9.465, 5.434, 5.772], [8.154, 9.941, 1.678], [1.592, 10.114, 4.548], [5.556, 3.263, 10.154], [1.418, 2.473, 1.058], [0.517, 5.669, 0.848], [0.211, 0.858, 8.856], [10.264, 3.655, 2.04], [2.821, 5.677, 10.335], [1.102, 0.928, 6.438], [10.137, 1.042, 1.603], [7.348, 7.126, 4.045], [4.241, 1.796, 1.043], [5.916, 6.168, 10.247], [7.99, 1.305, 3.321], [3.544, 2.662, 5.584], [6.92, 0.06, 10.565], [1.318, 4.95, 3.323], [7.778, 4.007, 3.827], [0.749, 3.789, 5.696], [10.799, 9.55, 2.575], [9.847, 5.999, 2.955], [10.28, 0.645, 4.494], [0.105, 7.558, 9.837], [2.74, 8.305, 9.914], [3.078, 5.39, 5.668], [1.625, 1.796, 3.941], [1.653, 9.7, 7.951], [4.219, 0.642, 3.739], [10.177, 3.091, 7.886], [3.642, 9.011, 3.218], [6.464, 2.89, 1.905], [7.281, 8.394, 6.227], [7.557, 10.347, 7.981], [8.602, 9.48, 4.244], [1.835, 7.852, 1.604], [5.658, 1.082, 8.592], [6.448, 8.473, 0.36], [8.458, 7.024, 10.309], [1.451, 5.423, 7.718], [4.466, 4.465, 1.002], [5.961, 9.483, 4.262], [5.962, 2.345, 4.585]], "Si": [[9.961, 1.988, 9.066], [6.77, 9.971, 0.888], [2.937, 8.772, 8.38], [2.967, 5.842, 7.237], [0.906, 0.642, 4.88], [7.295, 8.68, 4.655], [4.399, 0.38, 7.858], [4.845, 10.06, 3.261], [4.62, 1.585, 5.075], [1.462, 0.399, 7.909], [10.69, 2.436, 1.059], [0.118, 5.067, 2.272], [5.26, 3.046, 0.85], [7.684, 8.78, 7.715], [7.04, 2.579, 3.393], [7.128, 0.568, 9.051], [9.624, 7.134, 9.168], [6.893, 7.431, 10.159]], "Ta": [[1.602, 7.01, 10.865], [4.569, 4.939, 10.011], [10.722, 4.677, 7.121], [9.303, 10.815, 2.972], [8.523, 5.663, 4.19], [2.354, 3.927, 4.659], [1.758, 9.395, 2.743], [2.741, 1.811, 2.203]]}}, "structure_relaxed_by_dft": {"cubic_cell_side_angstrom": 10.919, "positions_angstrom": {"O": [[4.793, 0.563, 6.284], [6.642, 8.116, 8.794], [2.975, 1.02, 8.292], [5.54, 10.38, 1.835], [2.171, 10.914, 1.805], [3.422, 3.35, 3.08], [10.237, 2.671, 10.489], [3.044, 7.449, 7.356], [8.42, 1.511, 9.062], [4.035, 5.068, 8.111], [9.777, 5.721, 8.412], [4.261, 9.691, 8.129], [9.158, 8.246, 8.097], [9.436, 5.413, 5.767], [8.148, 9.95, 1.75], [1.657, 10.212, 4.539], [5.546, 3.283, 10.146], [1.42, 2.542, 1.106], [0.528, 5.678, 0.822], [0.24, 0.831, 8.858], [10.209, 3.656, 2.009], [2.852, 5.723, 10.369], [1.15, 1.024, 6.443], [10.195, 1.018, 1.661], [7.441, 7.155, 4.079], [4.202, 1.808, 0.98], [5.944, 6.137, 10.205], [8.028, 1.364, 3.292], [3.559, 2.684, 5.548], [6.968, 10.778, 10.514], [1.301, 4.881, 3.291], [7.725, 4.059, 3.768], [0.74, 3.792, 5.697], [10.78, 9.53, 2.686], [9.878, 6.0, 2.948], [10.299, 0.675, 4.52], [0.099, 7.56, 9.842], [2.693, 8.321, 9.829], [3.018, 5.371, 5.642], [1.623, 1.875, 3.942], [1.66, 9.72, 7.851], [4.234, 0.643, 3.736], [10.167, 3.047, 7.899], [3.64, 9.027, 3.179], [6.422, 2.878, 1.881], [7.199, 8.329, 6.285], [7.604, 10.365, 7.896], [8.566, 9.567, 4.377], [1.845, 7.892, 1.578], [5.682, 1.021, 8.641], [6.469, 8.354, 0.521], [8.463, 6.994, 10.32], [1.4, 5.416, 7.694], [4.425, 4.479, 0.969], [5.947, 9.453, 4.276], [5.979, 2.357, 4.563]], "Si": [[9.98, 1.94, 9.086], [6.789, 9.894, 0.93], [2.92, 8.776, 8.3], [2.917, 5.838, 7.206], [0.925, 0.704, 4.888], [7.293, 8.694, 4.721], [4.424, 0.37, 7.857], [4.851, 10.052, 3.26], [4.642, 1.6, 5.063], [1.492, 0.417, 7.889], [10.695, 2.409, 1.091], [0.114, 5.041, 2.219], [5.217, 3.069, 0.835], [7.668, 8.777, 7.739], [7.039, 2.593, 3.357], [7.161, 0.49, 9.048], [9.622, 7.126, 9.181], [6.908, 7.426, 10.219]], "Ta": [[1.619, 7.05, 10.865], [4.566, 4.952, 9.985], [10.682, 4.639, 7.111], [9.324, 10.803, 3.033], [8.551, 5.657, 4.166], [2.333, 3.894, 4.631], [1.749, 9.427, 2.774], [2.755, 1.832, 2.187]]}}, "run_times": ["a learned potential's quench at 7 K/ps in LAMMPS, 4 melts to a run, 4 runs (396 to 403 atoms): 2,862 to 4,433 s each on 4 vCPUs (AMD EPYC, Intel Xeon).", "a learned potential's quench of 6 small cells in LAMMPS (82 atoms): 185 s on 4 vCPUs (Intel Xeon).", "r²SCAN relaxation, 6 runs (78 to 82 atoms): 28 to 66 s each on 16 vCPUs (AMD EPYC, Intel Xeon).", "r²SCAN single point, 6 runs (78 to 82 atoms): 5 to 11 s each on 16 vCPUs (AMD EPYC, Intel Xeon).", "HSE06 single point, 6 runs (78 to 82 atoms): 15 to 26 s each on 16 vCPUs (AMD EPYC, Intel Xeon)."]}